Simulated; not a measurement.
{"material": "Fm-3m MgO(100) on Fm-3m MgSe(100)", "family": "junctions of semiconductors and insulators", "design": {"substrate": "MgSe", "film": "MgO", "fit": 1}, "method": "One abrupt interface between two stoichiometric slabs in vacuum, at 0 K, with the film strained to the substrate. Indices are on the axes of each space group's standard setting. Each crystal was relaxed beforehand in r²SCAN+rVV10 in VASP. The learned potential PET-MAD ranked its faces and endings, and with D3 chose the arrangement, and but for magnetic metals and some other magnets set the film's thinning and inner displacements and each slab's far face, which DFT holds as they are. r²SCAN+rVV10 in our DFT code (PAW, 480 eV, dipole correction) relaxed up to 6 Å on each side of the interface, and the same atoms of each slab alone, for up to three pairs of endings. The values are those of the pair with the highest work of separation less the cost of its two cuts, which is the potential's less what the bare slabs gain in DFT. Band edges are those of the unstrained bulk crystals in HSE06, plus any spin–orbit shift from r²SCAN in VASP, lined up by the atoms' potentials in each slab's middle, and followed to the interface along any field there.", "check_against_measurements": {"summary": "The valence offsets were compared with published measurements on 103 pairs, whatever face was measured, and the conduction offsets on 40, many of them derived from measured gaps. They were 0.91 and 0.93 eV off (root mean square). Half of the valence offsets were within 0.38 eV, but 19 missed by over 1 eV, and the worst by 3.9 eV. Sorted afterwards, those with a face that is said to be made neutral by a partly filled plane, or with a warning of a field, did no better than predicting no change, and those with a gap of over 6 eV were about 1.2 eV off. The work and the dipole are unchecked. About a fifth of the library was added after this comparison: most of its magnets, ordered alloys and semimetals, every crystal of over 24 atoms, and those with Pr, Nd or a noble gas.", "properties": {"valence offset": {"bar": "missed, with a mean error in a change of 0.92 eV, against a bar of 0.35 and 1.76 for predicting no change", "least_change_taken_as_resolved": "0.95 eV"}, "conduction offset": {"bar": "missed, with a mean error in a change of 0.70 eV, against a bar of 0.35 and 1.42 for predicting no change", "least_change_taken_as_resolved": "0.95 eV"}}}, "known_limit": "Our DFT code often warns that a k-mesh, which is shifted off Γ, lacks the crystal's symmetry. For 107 bulk crystals with that warning, the HSE06 gaps were within 0.1 eV of VASP's. Its effect on the slabs is untested.", "warnings": ["Nothing tests how far the two crystals would react in time, or whether this interface could be grown. Other faces, endings or oxygen contents can give very different values."], "substrate": {"formula": "MgSe", "space_group": "Fm-3m", "lattice_lengths_A": [5.451, 5.451, 5.451], "face": "(100)", "cells_in_the_ending": 1, "outer_planes_before_relaxing": "MgSe, MgSe at 2.7 Å", "on_the_relaxed_bare_face": "each element's outermost atom lies at a depth of 0.0 Å for Se and 0.2 Å for Mg", "hse06_gap_eV": 2.54, "r2scan_rvv10_gap_without_spin_orbit_coupling_eV": 2.47, "spin_orbit_coupling_included": true, "bare_ionisation_energy_eV": 5.5, "bare_electron_affinity_eV": 2.96}, "film": {"formula": "MgO", "space_group": "Fm-3m", "lattice_lengths_A": [4.185, 4.185, 4.185], "face": "(100)", "cells_in_the_ending": 1, "outer_planes_before_relaxing": "MgO, MgO at 2.1 Å", "on_the_relaxed_bare_face": "each element's outermost atom lies at a depth of 0.0 Å for O and 0.0 Å for Mg", "note": "The lattice lengths are the unstrained crystal's, and the bare levels the strained film's.", "hse06_gap_eV": 6.69, "r2scan_rvv10_gap_without_spin_orbit_coupling_eV": 5.78, "spin_orbit_coupling_included": false, "bare_ionisation_energy_eV": 6.39, "bare_electron_affinity_eV": -0.3}, "fit": "8 cells of MgO(100) on 5 of MgSe(100), with [010] along [01-3], in 74.3 Å² and 214 atoms; the film is strained by +3.0% and +3.0% in the plane and −1.4% along its normal", "values": {"valence_offset_eV": -1.57, "conduction_offset_eV": 2.58, "work_of_separation_J_per_m2": 0.46, "shortest_distance_across_A": 2.05, "interface_dipole_eV": -0.68, "alignment": "straddling (type I), with the lower conduction edge in MgSe and the higher valence edge in MgSe"}, "standard_errors": {}, "definitions": {"valence_offset_eV": "The film's valence edge less the substrate's.", "conduction_offset_eV": "The film's conduction edge less the substrate's.", "work_of_separation_J_per_m2": "The energy to part the interface into two relaxed slabs, with the film still strained.", "shortest_distance_across_A": "The shortest distance between an atom of the substrate and one of the film.", "interface_dipole_eV": "How far joining raises the film's levels against the substrate's, from where a common vacuum level puts them."}, "search": ["the learned potential PET-MAD, with D3's dispersion, relaxed 32 placings, and has a work of separation of 0.60 J/m² for this one", "MgSe ends, before relaxing and in one cell of its face, in MgSe, MgSe at 2.7 Å", "MgO ends, before relaxing and in one cell of its face, in MgO, MgO at 2.1 Å"], "other_endings": [], "bonding": "shortest distance across 2.05 Å (O–Mg, the film's atom first); contacts within 1.17 times their covalent radii and 0.7 Å of both atoms' shortest: O–Mg 1.3 per nm² at 2.05 Å", "structure": {"cell_A": [[3.854, 7.709, 0.0], [-7.709, 3.854, 0.0], [0.0, 0.0, 50.4]], "symbols": "Mg Se Mg Se Mg Se Mg Se Mg Se Mg Se Mg Se Mg Se Mg Se Mg Se Mg Se Mg Se Mg Se Mg Se Mg Se Mg Se Mg Se Mg Se Mg Se Mg Se Mg Se Mg Se Mg Se Mg Se Mg Se Mg Se Mg Se Mg Se Mg Se Mg Se Mg Se Mg Se Mg Se Mg Se Mg Se Mg O Mg O Mg O Mg O Mg O Mg O Mg O Mg O Mg O Mg O Mg O Mg O Mg O Mg O Mg O Mg O Mg O Mg O Mg O Mg O Mg O Mg O Mg O Mg O Mg O Mg O Mg O Mg O Mg O Mg O Mg O Mg O Mg O Mg O Mg O Mg O Mg O Mg O Mg O Mg O Mg O Mg O Mg O Mg O Mg O Mg O Mg O Mg O Mg O Mg O Mg O Mg O Mg O Mg O Mg O Mg O Mg O Mg O Mg O Mg O Mg O Mg O Mg O Mg O Mg O Mg O Mg O Mg O Mg O Mg O Mg O Mg O", "substrate_atoms": 70, "positions_from_the_learned_potential_A": [[-3.85, 7.71, 7.4], [-1.92, 5.77, 7.19], [-1.93, 5.78, 9.93], [-3.86, 7.71, 10.03], [-3.85, 7.71, 12.72], [-1.93, 5.78, 12.72], [-1.93, 5.78, 15.45], [-3.85, 7.71, 15.45], [-3.85, 7.71, 18.17], [-1.93, 5.78, 18.17], [-1.98, 5.76, 20.91], [-3.85, 7.72, 20.87], [-3.85, 3.86, 24.18], [-1.95, 5.84, 23.75], [-3.85, 11.56, 7.4], [-1.92, 9.63, 7.19], [-1.93, 9.64, 9.93], [3.85, 7.71, 10.03], [-3.85, 11.56, 12.72], [-1.93, 9.64, 12.72], [-1.93, 9.64, 15.45], [-3.85, 11.56, 15.45], [-3.85, 11.56, 18.17], [-1.93, 9.64, 18.17], [-1.88, 9.67, 20.91], [-0.01, 0.0, 20.87], [-3.89, 7.64, 23.43], [-1.91, 9.58, 23.76], [0.01, 3.85, 7.4], [-5.78, 5.77, 7.19], [-5.78, 5.78, 9.93], [-0.0, 3.85, 10.03], [0.0, 3.85, 12.72], [-5.78, 5.78, 12.72], [-5.78, 5.78, 15.45], [0.0, 3.85, 15.45], [0.0, 3.85, 18.17], [-5.78, 5.78, 18.17], [-5.75, 5.74, 20.92], [0.01, 3.85, 20.87], [-7.64, 3.82, 23.42], [-5.84, 5.76, 23.76], [0.01, 7.71, 7.4], [1.93, 5.77, 7.19], [1.93, 5.78, 9.93], [-0.0, 7.71, 10.03], [0.0, 7.71, 12.72], [1.93, 5.78, 12.72], [1.93, 5.78, 15.45], [0.0, 7.71, 15.45], [0.0, 7.71, 18.17], [1.93, 5.78, 18.17], [1.93, 5.79, 20.91], [-0.0, 7.7, 20.87], [-0.07, 3.9, 23.43], [1.93, 5.78, 23.68], [-3.85, 3.85, 7.4], [-1.92, 1.92, 7.19], [-1.93, 1.93, 9.93], [-3.86, 3.85, 10.03], [-3.85, 3.85, 12.72], [-1.93, 1.93, 12.72], [-1.93, 1.93, 15.45], [-3.85, 3.85, 15.45], [-3.85, 3.85, 18.17], [-1.93, 1.93, 18.17], [-1.96, 1.98, 20.91], [-3.85, 3.86, 20.96], [0.04, 7.78, 23.42], [-1.87, 1.95, 23.76], [0.97, 3.86, 43.19], [-4.81, 6.75, 43.21], [-4.81, 6.75, 41.13], [0.97, 3.86, 41.11], [-2.89, 5.78, 39.07], [-4.81, 6.75, 39.05], [-4.81, 6.75, 37.0], [-3.85, 8.68, 37.0], [0.97, 3.86, 34.94], [-4.81, 6.75, 34.94], [-4.81, 6.75, 32.87], [-5.77, 4.82, 32.87], [0.97, 3.85, 30.81], [-4.8, 6.74, 30.82], [-4.79, 6.74, 28.73], [0.98, 3.84, 28.8], [1.01, 3.88, 26.74], [-4.78, 6.81, 26.69], [2.9, 7.71, 43.19], [-2.89, 10.6, 43.21], [-2.89, 10.6, 41.13], [2.89, 7.71, 41.11], [-0.96, 9.64, 39.07], [-2.89, 10.6, 39.05], [-2.88, 10.6, 37.0], [-5.77, 4.82, 37.0], [2.9, 7.71, 34.94], [-2.88, 10.6, 34.94], [-2.88, 10.6, 32.87], [-3.85, 8.68, 32.87], [2.9, 7.72, 30.81], [-2.87, 10.61, 30.82], [-2.88, 10.63, 28.73], [2.89, 7.73, 28.8], [2.85, 7.69, 26.74], [-2.95, 10.64, 26.7], [-5.78, 4.82, 43.19], [-3.85, 3.86, 43.21], [-3.85, 3.86, 41.13], [-5.78, 4.82, 41.11], [-1.92, 2.89, 39.07], [-3.85, 3.86, 39.05], [-3.85, 3.86, 37.0], [-2.88, 5.79, 37.0], [-5.77, 4.82, 34.94], [-3.85, 3.86, 34.94], [-3.85, 3.86, 32.87], [-0.96, 9.64, 32.87], [-5.76, 4.82, 30.79], [-3.85, 3.86, 30.81], [-3.85, 3.86, 28.7], [-5.74, 4.82, 28.72], [-5.84, 4.88, 26.58], [-3.85, 3.86, 26.29], [-2.89, 5.78, 43.19], [-0.96, 4.82, 43.21], [-0.96, 4.82, 41.13], [-2.89, 5.78, 41.11], [0.97, 3.86, 39.07], [-0.96, 4.82, 39.05], [-0.96, 4.82, 37.0], [0.01, 6.75, 37.0], [-2.88, 5.79, 34.94], [-0.96, 4.82, 34.94], [-0.96, 4.82, 32.87], [-1.92, 2.89, 32.87], [-2.89, 5.77, 30.79], [-0.97, 4.81, 30.82], [-0.97, 4.8, 28.73], [-2.89, 5.74, 28.72], [-2.82, 5.85, 26.58], [-0.89, 4.79, 26.69], [-3.85, 8.68, 43.19], [-1.92, 7.71, 43.21], [-1.92, 7.71, 41.13], [-3.85, 8.68, 41.11], [0.0, 6.75, 39.07], [-1.92, 7.71, 39.05], [-1.92, 7.71, 37.0], [-0.96, 9.64, 37.0], [-3.85, 8.68, 34.94], [-1.92, 7.71, 34.94], [-1.92, 7.71, 32.87], [-2.88, 5.79, 32.87], [-3.84, 8.68, 30.81], [-1.92, 7.71, 30.82], [-1.92, 7.71, 28.74], [-3.83, 8.68, 28.8], [-3.87, 8.72, 26.74], [-1.92, 7.71, 26.73], [-0.96, 9.64, 43.19], [0.97, 8.68, 43.21], [0.97, 8.68, 41.13], [-0.96, 9.64, 41.11], [2.89, 7.71, 39.07], [0.97, 8.68, 39.05], [0.97, 8.68, 37.0], [-1.92, 2.89, 37.0], [-0.96, 9.64, 34.94], [0.97, 8.68, 34.94], [0.97, 8.68, 32.87], [0.01, 6.75, 32.87], [-0.96, 9.65, 30.79], [0.96, 8.69, 30.82], [0.94, 8.69, 28.73], [-0.95, 9.68, 28.72], [-1.02, 9.57, 26.59], [0.93, 8.62, 26.7], [-1.92, 2.89, 43.19], [0.0, 1.93, 43.21], [0.01, 1.93, 41.13], [-1.92, 2.89, 41.11], [-5.78, 4.82, 39.07], [0.01, 1.93, 39.05], [0.01, 1.93, 37.0], [0.97, 3.86, 37.0], [-1.92, 2.89, 34.94], [0.01, 1.93, 34.94], [0.01, 1.93, 32.87], [2.9, 7.71, 32.87], [-1.93, 2.89, 30.79], [0.01, 1.93, 30.82], [0.0, 1.93, 28.74], [-1.96, 2.9, 28.72], [-1.86, 2.83, 26.58], [0.0, 1.93, 26.73], [0.0, 6.75, 43.19], [1.93, 5.79, 43.21], [1.93, 5.79, 41.13], [0.0, 6.75, 41.11], [-3.85, 8.68, 39.07], [1.93, 5.78, 39.05], [1.93, 5.79, 37.0], [2.9, 7.71, 37.0], [0.01, 6.75, 34.94], [1.93, 5.79, 34.94], [1.93, 5.79, 32.87], [0.97, 3.86, 32.87], [-0.0, 6.75, 30.81], [1.93, 5.78, 30.84], [1.93, 5.79, 28.8], [-0.01, 6.74, 28.8], [0.03, 6.7, 26.74], [1.93, 5.79, 26.81]], "relaxed_positions_A": [[-3.85, 7.71, 7.4], [-1.92, 5.77, 7.19], [-1.93, 5.78, 9.93], [-3.86, 7.71, 10.03], [-3.85, 7.71, 12.72], [-1.93, 5.78, 12.72], [-1.93, 5.78, 15.45], [-3.85, 7.71, 15.45], [-3.85, 7.71, 18.17], [-1.93, 5.78, 18.17], [-1.97, 5.75, 20.94], [-3.85, 7.72, 20.87], [-3.85, 3.85, 24.25], [-1.94, 5.82, 23.72], [-3.85, 11.56, 7.4], [-1.92, 9.63, 7.19], [-1.93, 9.64, 9.93], [3.85, 7.71, 10.03], [-3.85, 11.56, 12.72], [-1.93, 9.64, 12.72], [-1.93, 9.64, 15.45], [-3.85, 11.56, 15.45], [-3.85, 11.56, 18.17], [-1.93, 9.64, 18.17], [-1.88, 9.67, 20.94], [-0.01, 0.0, 20.86], [-3.88, 7.65, 23.45], [-1.91, 9.59, 23.72], [0.01, 3.85, 7.4], [-5.78, 5.77, 7.19], [-5.78, 5.78, 9.93], [-0.0, 3.85, 10.03], [0.0, 3.85, 12.72], [-5.78, 5.78, 12.72], [-5.78, 5.78, 15.45], [0.0, 3.85, 15.45], [0.0, 3.85, 18.17], [-5.78, 5.78, 18.17], [-5.75, 5.73, 20.94], [0.01, 3.85, 20.87], [-7.65, 3.83, 23.44], [-5.82, 5.77, 23.72], [0.01, 7.71, 7.4], [1.93, 5.77, 7.19], [1.93, 5.78, 9.93], [-0.0, 7.71, 10.03], [0.0, 7.71, 12.72], [1.93, 5.78, 12.72], [1.93, 5.78, 15.45], [0.0, 7.71, 15.45], [0.0, 7.71, 18.17], [1.93, 5.78, 18.17], [1.93, 5.78, 20.92], [-0.0, 7.7, 20.86], [-0.05, 3.88, 23.44], [1.93, 5.78, 23.65], [-3.85, 3.85, 7.4], [-1.92, 1.92, 7.19], [-1.93, 1.93, 9.93], [-3.86, 3.85, 10.03], [-3.85, 3.85, 12.72], [-1.93, 1.93, 12.72], [-1.93, 1.93, 15.45], [-3.85, 3.85, 15.45], [-3.85, 3.85, 18.17], [-1.93, 1.93, 18.17], [-1.96, 1.97, 20.94], [-3.85, 3.85, 20.92], [0.03, 7.76, 23.44], [-1.88, 1.94, 23.72], [0.97, 3.86, 43.25], [-4.82, 6.75, 43.27], [-4.81, 6.75, 41.19], [0.97, 3.86, 41.17], [-2.89, 5.78, 39.13], [-4.81, 6.75, 39.11], [-4.81, 6.75, 37.06], [-3.85, 8.67, 37.06], [0.97, 3.86, 34.99], [-4.81, 6.75, 34.99], [-4.81, 6.75, 32.93], [-5.78, 4.82, 32.93], [0.97, 3.85, 30.87], [-4.8, 6.74, 30.86], [-4.79, 6.74, 28.79], [0.97, 3.84, 28.83], [1.01, 3.88, 26.79], [-4.78, 6.8, 26.72], [2.89, 7.71, 43.25], [-2.89, 10.6, 43.27], [-2.89, 10.6, 41.19], [2.89, 7.71, 41.17], [-0.96, 9.64, 39.13], [-2.89, 10.6, 39.11], [-2.89, 10.6, 37.06], [-5.78, 4.82, 37.06], [2.9, 7.71, 34.99], [-2.89, 10.6, 34.99], [-2.89, 10.6, 32.93], [-3.85, 8.67, 32.93], [2.9, 7.72, 30.87], [-2.87, 10.61, 30.86], [-2.88, 10.62, 28.79], [2.89, 7.73, 28.83], [2.85, 7.69, 26.8], [-2.93, 10.63, 26.72], [-5.78, 4.82, 43.25], [-3.85, 3.86, 43.27], [-3.85, 3.86, 41.19], [-5.78, 4.82, 41.17], [-1.93, 2.89, 39.13], [-3.85, 3.86, 39.11], [-3.85, 3.86, 37.06], [-2.89, 5.78, 37.06], [-5.78, 4.82, 34.99], [-3.85, 3.86, 34.99], [-3.85, 3.86, 32.93], [-0.96, 9.64, 32.93], [-5.77, 4.82, 30.86], [-3.85, 3.86, 30.86], [-3.85, 3.86, 28.79], [-5.74, 4.81, 28.76], [-5.84, 4.88, 26.66], [-3.85, 3.85, 26.3], [-2.89, 5.78, 43.25], [-0.96, 4.82, 43.27], [-0.96, 4.82, 41.19], [-2.89, 5.78, 41.17], [0.96, 3.86, 39.13], [-0.96, 4.82, 39.11], [-0.96, 4.82, 37.06], [0.01, 6.75, 37.06], [-2.89, 5.78, 34.99], [-0.96, 4.82, 34.99], [-0.96, 4.82, 32.93], [-1.92, 2.89, 32.93], [-2.88, 5.78, 30.86], [-0.97, 4.81, 30.86], [-0.97, 4.8, 28.79], [-2.89, 5.74, 28.76], [-2.82, 5.85, 26.66], [-0.91, 4.78, 26.72], [-3.85, 8.67, 43.25], [-1.92, 7.71, 43.27], [-1.92, 7.71, 41.19], [-3.85, 8.67, 41.17], [0.0, 6.75, 39.13], [-1.92, 7.71, 39.11], [-1.92, 7.71, 37.06], [-0.96, 9.64, 37.06], [-3.85, 8.67, 34.99], [-1.92, 7.71, 34.99], [-1.92, 7.71, 32.93], [-2.89, 5.78, 32.93], [-3.84, 8.67, 30.87], [-1.92, 7.71, 30.86], [-1.92, 7.71, 28.8], [-3.83, 8.68, 28.83], [-3.87, 8.72, 26.79], [-1.92, 7.71, 26.75], [-0.96, 9.64, 43.25], [0.97, 8.67, 43.27], [0.97, 8.67, 41.19], [-0.96, 9.64, 41.17], [2.89, 7.71, 39.13], [0.97, 8.67, 39.11], [0.97, 8.67, 37.06], [-1.92, 2.89, 37.06], [-0.96, 9.64, 34.99], [0.97, 8.67, 34.99], [0.97, 8.67, 32.93], [0.01, 6.75, 32.93], [-0.96, 9.64, 30.86], [0.96, 8.68, 30.86], [0.95, 8.68, 28.79], [-0.95, 9.68, 28.76], [-1.02, 9.57, 26.66], [0.94, 8.62, 26.73], [-1.92, 2.89, 43.25], [0.0, 1.93, 43.27], [0.0, 1.93, 41.19], [-1.93, 2.89, 41.17], [-5.78, 4.82, 39.13], [0.0, 1.93, 39.11], [0.01, 1.93, 37.06], [0.97, 3.86, 37.06], [-1.92, 2.89, 34.99], [0.01, 1.93, 34.99], [0.01, 1.93, 32.93], [2.9, 7.71, 32.93], [-1.93, 2.89, 30.86], [0.01, 1.93, 30.86], [0.01, 1.93, 28.8], [-1.96, 2.9, 28.76], [-1.86, 2.83, 26.66], [0.01, 1.93, 26.75], [0.0, 6.75, 43.25], [1.93, 5.78, 43.27], [1.93, 5.78, 41.19], [0.0, 6.75, 41.17], [-3.85, 8.67, 39.13], [1.93, 5.78, 39.11], [1.93, 5.78, 37.06], [2.9, 7.71, 37.06], [0.01, 6.75, 34.99], [1.93, 5.78, 34.99], [1.93, 5.78, 32.93], [0.97, 3.86, 32.93], [-0.0, 6.75, 30.87], [1.93, 5.78, 30.88], [1.93, 5.78, 28.85], [-0.01, 6.74, 28.83], [0.03, 6.7, 26.79], [1.93, 5.78, 26.84]], "largest_force_eV_per_A": 0.054}, "run_times": ["structure search with the learned potential PET-MAD and D3 (214 atoms): 227 s on 16 vCPUs (Intel Xeon).", "r²SCAN+rVV10 potentials and edges of a bulk crystal in our DFT code, 2 runs (2 atoms): 5 to 6 s each on 16 vCPUs (AMD EPYC, Intel Xeon).", "HSE06 band edges of a bulk crystal in our DFT code, 2 runs (2 atoms): 4 to 6 s each on 16 vCPUs (AMD EPYC).", "r²SCAN+rVV10 relaxation of a slab in our DFT code, 3 runs (70 to 214 atoms): 53 to 595 s each on 16 vCPUs (AMD EPYC).", "r²SCAN+rVV10 single point of a slab in our DFT code, 3 runs (70 to 214 atoms): 53 to 505 s each on 16 vCPUs (AMD EPYC, Intel Xeon)."]}